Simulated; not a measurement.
{"subject": "a clean grain boundary", "material": "RhAl (CsCl type)", "boundary": "Σ17 (410)[001] symmetric tilt boundary", "method": "Plane-wave PAW DFT in our DFT code, at 0 K, without vibrations or spin–orbit coupling. The cell is a periodic bicrystal of 68 atoms, with two equivalent boundaries about 13 Å apart. r²SCAN relaxed its atoms (to 0.01 eV/Å, from a shaken start in place of the program's test for saddles) and its third vector, with the other two held at r²SCAN's bulk lattice. The boundary's energy is the bicrystal's excess over the perfect crystal, on the same k-points in the plane. The work of separation is the energy to part one boundary into two faces in 2 times its repeat, so it has no plastic work and no larger reconstruction. The faces are as the cut leaves them, and may keep part of the boundary. They may also be rough, or rebuild within that repeat as they relax. r²SCAN relaxed the faces on a coarser mesh, and their energy is on one as fine as the bicrystal's. The values in PBEsol and RPBE are single points on r²SCAN's structures, scaled evenly to each method's own bulk volume. The bicrystal's mesh has 96 k-points, a Gaussian smearing of 0.15 eV is extrapolated to none, and the smooth cutoff's middle is 450 eV in r²SCAN, 450 eV in PBEsol and 450 eV in RPBE. The search for lower electronic states was on for these energies.", "search": "Potentials only proposed the structures. 995 trials, many with annealing, varied the grains' slide and the boundary's number of atoms, in repeats of up to 2 coincidence cells, at the crystal's own composition. Most ran on the learned potential NEP89, and the learned potential PET-MAD ranked the best. The first two searches, which were independent, ended on the same energy. r²SCAN relaxed 4 candidates, and this is the lowest that ended soundly, or the simplest within 0.003 J/m² plus 0.7% of it. The cut is the weakest that the potential found in 629 trials, in the boundary's own repeat and a larger one. It tried flat and wavy cuts, and others from annealing which side each atom goes to, on a fitted count of broken bonds.", "lab_check": "Our energies of conducting compounds' boundaries have no lab check, as we found no usable measurement.", "our_tests": "These are of samples from all our crystals. Of 62 boundaries searched again, about three times as long and from other seeds, 4 fell by 3 to 5% in energy and no other by over 1%. In 30, grains 1.7 times as thick changed the energy by 1.3% on average (at most 6.5%), and the excess volume by 0.03 Å (10% of its mean). Relaxing 13 again, with no symmetry and the program's own tolerances and test for saddles, left 12 within 0.5%, while one grain of the other transformed. On six, VASP's r²SCAN was within 3% of our DFT code's in the work of separation, and in the energy within 4%, or 0.003 J/m² for a twin of 0.02.", "doubts": ["Its work of separation is an upper bound, as a larger repeat or a further search may find a weaker cut."], "geometry": {"relation": "The upper grain is the lower one turned by 180° about the boundary's normal.", "disorientation_deg": 28.1, "lower_grain's_directions": {"x": "[001]", "y": "[1-40]"}, "r²SCAN_lattice_constants_A": [2.979, 2.979, 2.979], "in_series": ["symmetric tilt about [001], at 28.1° (the tilt angle, which is 0° on (100))"]}, "boundary_energy_J_m2": {"r²SCAN": 1.532, "PBEsol": 1.499, "RPBE": 1.311}, "work_of_separation_J_m2": {"r²SCAN": 3.44, "PBEsol": 3.66, "RPBE": 2.84}, "agreement": "The methods agree on the sign of the boundary's energy, and span 14% of r²SCAN's value. The methods agree on the sign of the work of separation, and span 24% of r²SCAN's value.", "r²SCAN_plain_faces": {"about": "r²SCAN relaxed the perfect crystal's slab, 14 Å thick or more and in its smallest repeat, at the flat cut on this plane that the potential found weakest. Where the grains' planes differ, it's the mean of their two slabs. The work to those faces is the work of that cleaving less the boundary's energy.", "work_of_cleaving_the_perfect_crystal_J_m2": 5.27, "work_of_separation_to_those_faces_J_m2": 3.74}, "r²SCAN_form": {"about": "A bond joins unlike atoms within 3.22 Å, so any between like atoms go uncounted. An atom is disturbed if its nearest shells, of twelve or more atoms, lie, as a root mean square, over a tenth of the shortest bond from their places in either grain. A hole's radius is the distance from its middle to the nearest nucleus. Counts are for one boundary.", "excess_volume_A3_per_A2": 0.43, "repeat_in_coincidence_cells": 1, "repeat's_area_A2": 36.6, "the_boundary's_plane_is": "a mirror", "disturbed_atoms_per_nm2": 35.5, "net_bonds_missing_per_nm2": 10.9, "bonds_cut_in_separation_per_nm2": 35.5, "shortest_distances_A": {"bicrystal": {"Al–Al": 2.66, "Al–Rh": 2.43, "Rh–Rh": 2.56}, "bulk": {"Al–Al": 2.98, "Al–Rh": 2.58, "Rh–Rh": 2.98}}, "roomiest_hole's_radius_A": {"bicrystal": 2.3, "bulk": 1.67}}, "r²SCAN_sites": {"about": "The 11 most disturbed of the boundary's unlike sites, and then the bulk's.", "columns": ["element", "height_over_the_boundary_A", "in_each_repeat", "bonds", "shortest_bond_A", "mean_bond_A", "voronoi_volume_A3", "bader_charge_e"], "rows": [["Al", 0.0, 1, 8, 2.74, 2.8, 17.0, 1.6], ["Rh", 0.0, 1, 8, 2.6, 2.65, 14.9, -2.04], ["Rh", 1.28, 2, 6, 2.43, 2.48, 13.5, -2.03], ["Al", 0.0, 1, 8, 2.55, 2.55, 12.9, 2.11], ["Al", 1.33, 2, 6, 2.52, 2.55, 14.5, 1.94], ["Rh", 2.21, 2, 8, 2.52, 2.65, 14.3, -2.07], ["Al", 1.93, 2, 8, 2.47, 2.62, 14.1, 2.02], ["Rh", 1.55, 2, 8, 2.55, 2.64, 13.9, -1.93], ["Al", 2.82, 2, 8, 2.43, 2.58, 13.1, 2.15], ["Al", 3.37, 2, 8, 2.56, 2.6, 13.5, 2.08], ["Rh", 3.95, 2, 8, 2.52, 2.61, 13.4, -1.89], ["Rh", "bulk", null, 8, 2.58, 2.58, 13.2, -2.15], ["Al", "bulk", null, 8, 2.58, 2.58, 13.2, 2.15]]}, "r²SCAN_other_forms": [{"repeat_in_coincidence_cells": 1, "boundary_energy_J_m2": 1.56, "excess_volume_A3_per_A2": 0.46}, {"repeat_in_coincidence_cells": 2, "boundary_energy_J_m2": 1.628, "excess_volume_A3_per_A2": 0.47}], "r²SCAN_structure": {"about": "The relaxed bicrystal, in Cartesian Å. One boundary lies at z = 12.71, and the other at about 0.", "cell": [[2.979, 0.0, 0.0], [0.0, 12.281, 0.0], [0.0, 0.0, 25.425]], "atoms": ["Al 0.00 10.79 0.00", "Rh 1.49 6.23 0.00", "Al 0.00 1.59 0.00", "Rh 1.49 3.22 1.28", "Al 0.00 7.89 1.33", "Rh 1.49 0.22 1.55", "Al 0.00 5.08 1.93", "Rh 1.49 9.73 2.21", "Al 0.00 2.08 2.82", "Rh 1.49 6.83 3.07", "Al 0.00 11.51 3.37", "Rh 1.49 3.98 3.95", "Al 0.00 8.70 4.08", "Rh 1.49 1.04 4.56", "Al 0.00 5.76 4.93", "Rh 1.49 10.47 5.23", "Al 0.00 2.89 5.68", "Rh 1.49 7.59 5.91", "Al 0.00 0.00 6.36", "Rh 1.49 4.69 6.80", "Al 0.00 9.39 7.03", "Rh 1.49 1.81 7.48", "Al 0.00 6.53 7.78", "Rh 1.49 11.24 8.15", "Al 0.00 3.58 8.63", "Rh 1.49 8.30 8.76", "Al 0.00 0.77 9.34", "Rh 1.49 5.46 9.64", "Al 0.00 10.21 9.89", "Rh 1.49 2.55 10.51", "Al 0.00 7.20 10.78", "Rh 1.49 12.06 11.17", "Al 0.00 4.39 11.38", "Rh 1.49 9.07 11.43", "Al 0.00 10.69 12.71", "Al 0.00 1.49 12.71", "Rh 1.49 6.06 12.71", "Rh 1.49 9.07 13.99", "Al 0.00 4.39 14.04", "Rh 1.49 12.06 14.26", "Al 0.00 7.20 14.64", "Rh 1.49 2.55 14.92", "Al 0.00 10.21 15.53", "Rh 1.49 5.46 15.79", "Al 0.00 0.77 16.09", "Rh 1.49 8.30 16.66", "Al 0.00 3.58 16.79", "Rh 1.49 11.24 17.28", "Al 0.00 6.53 17.65", "Rh 1.49 1.81 17.94", "Al 0.00 9.39 18.39", "Rh 1.49 4.69 18.63", "Al 0.00 0.00 19.07", "Rh 1.49 7.59 19.51", "Al 0.00 2.89 19.75", "Rh 1.49 10.47 20.19", "Al 0.00 5.76 20.49", "Rh 1.49 1.04 20.86", "Al 0.00 8.70 21.34", "Rh 1.49 3.98 21.48", "Al 0.00 11.51 22.05", "Rh 1.49 6.83 22.35", "Al 0.00 2.08 22.60", "Rh 1.49 9.73 23.22", "Al 0.00 5.08 23.49", "Rh 1.49 0.22 23.88", "Al 0.00 7.89 24.10", "Rh 1.49 3.22 24.15"]}, "run_times": ["search for the boundary's low forms, on the learned potential NEP89 (in LAMMPS) and the learned potential PET-MAD, 2 runs: 399 to 752 s each on 16 vCPUs (AMD EPYC).", "r²SCAN relaxation of the bulk, in our DFT code (2 atoms): 17 s on 16 vCPUs (AMD EPYC).", "r²SCAN relaxation of one form of the boundary, with single points of it and of the perfect crystal, in our DFT code, 3 runs (68 atoms): 127 to 143 s each on 16 vCPUs (AMD EPYC).", "r²SCAN relaxation of one form of the boundary, with single points of it and of the perfect crystal, in our DFT code (136 atoms): 187 s on 32 vCPUs (AMD EPYC).", "r²SCAN single points of the bicrystal and the perfect crystal, in our DFT code, 2 runs (68 atoms): 329 to 391 s each on 16 vCPUs (AMD EPYC).", "search for the weakest cut, on the learned potential PET-MAD, 2 runs (68 to 136 atoms): 67 to 70 s each on 16 vCPUs (AMD EPYC, Intel Xeon).", "r²SCAN relaxation and single point of the cleaved cell, in our DFT code, 2 runs (68 atoms): 768 to 812 s each on 16 vCPUs (AMD EPYC).", "search for the weakest cut, by annealing on broken bonds and then on the learned potential PET-MAD, 2 runs (68 to 136 atoms): 96 to 122 s each on 16 vCPUs (AMD EPYC).", "r²SCAN relaxation and single point of the cleaved cell, in our DFT code, 2 runs (40 to 136 atoms): 31 to 55 s each on one H100.", "PBEsol relaxation of the bulk, in our DFT code (2 atoms): 13 s on 16 vCPUs (AMD EPYC).", "PBEsol single points of the bicrystal and the perfect crystal, in our DFT code (68 atoms): 183 s on 16 vCPUs (AMD EPYC).", "PBEsol single point of the cleaved cell, in our DFT code (136 atoms): 25 s on one H100.", "RPBE relaxation of the bulk, in our DFT code (2 atoms): 14 s on 16 vCPUs (AMD EPYC).", "RPBE single points of the bicrystal and the perfect crystal, in our DFT code (68 atoms): 199 s on 16 vCPUs (AMD EPYC).", "RPBE single point of the cleaved cell, in our DFT code (136 atoms): 25 s on one H100.", "r²SCAN single points of the bicrystal and the perfect crystal, in our DFT code (136 atoms): 508 s on 32 vCPUs (AMD EPYC).", "search for the perfect crystal's weakest flat cut, on the learned potential PET-MAD (40 atoms): 24 s on 8 vCPUs (AMD EPYC)."]}